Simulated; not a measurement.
{"reaction": "WH2Cp2 + SiH3N(CH3)2 → WH(N(CH3)2)Cp2 + SiH4", "what": "Exchange of ligands in the gas: H on W changes places with N(CH3)2 on the Si of SiH3N(CH3)2.", "abbreviations": {"Cp": "cyclopentadienyl, C5H5"}, "about": "One reaction of two uncharged molecules in the gas. The first is a precursor for atomic layer or chemical vapour deposition, a fragment of one or the product of its earlier exchanges, and the other a co-reactant, etchant, by-product or radical that it may meet. Such reactions run where doses overlap, and are only analogues of those on a surface. The reaction was listed by rule, so the same pair may react faster in another way, and its molecules may never have been made. Each is taken as a monomer, though some, such as BH3 and many of Al's, dimerise. Formulas show which atoms are joined, and no multiple bonds.", "method": {"program": "PySCF 2.15.1, in Gaussian basis sets with density fitting. Elements beyond Kr have scalar-relativistic core potentials, and lighter ones no relativity.", "search": "The learned potential OrbMol-v2 searched each molecule's shapes, conformers and spins. It sought the path from random guesses with the bonds half made, and by drawing the free molecules together, and followed each saddle down on both sides. Isomers of one complex are taken to interconvert freely.", "structures": "The lowest few forms of each molecule and the lowest path's saddles were relaxed in ωB97X-D3(BJ), in def2-TZVP with def2-SVP on C and H. So were that path's intermediates, and the reactants' complex and the deepest one where the potential binds them by over 34 kJ/mol, in one whole spin. That functional also gave the harmonic vibrations (by finite differences), the dipoles, the Mayer bond orders and the Hirshfeld charges, whose free atoms are spherical, spin-restricted Hartree–Fock ones.", "energies": "Single points on those structures in def2-TZVPD, with no counterpoise correction. ωB97M-V is the main method, and each molecule has the spin that is lowest in it. Open shells are unrestricted, and so is a singlet saddle, pair's complex or molecule with a partly filled d shell, where ωB97X-D3(BJ) finds that lower. Those states were tested for stability only in that functional, from which the others start. The d⁰ molecules of Cr, Ru and Os were tested too, unless a doubt says otherwise, but are taken as open shells only where all four functionals prefer that by 8 kJ/mol or more, since exact exchange favours it. Other singlet molecules are restricted and untested. r²SCAN has no exact exchange, and usually puts barriers too low. Spin–orbit coupling is left out, but for the levels of free O, OH and halogen atoms, which are from separate first-order PBE0 runs in our DFT code.", "thermal_terms": "Ideal gases at 1 bar, of rigid rotors with unscaled harmonic vibrations, each in one conformer. The entropy of modes under about 100 cm⁻¹ is damped by Grimme's formula. All the methods share these terms.", "rates": "Transition-state theory from the free reactants over each saddle, with Eckart's tunnelling. That is in series with their meeting, as hard spheres 5 Å across, and with the products' parting, by detailed balance with such a meeting (or for a single product, with its falling apart at kT/h). They're forward rates, in the limit of high pressure, with any complex in a steady state. An error of 10 kJ/mol changes one eightfold at 300 °C. The shared entropies' error can be tenfold too, and isn't in the spread."}, "known_errors": ["Against measurements on small molecules, ωB97M-V missed three of our five marks. Its reaction enthalpies are off by 7 kJ/mol on average (8%) in 27 cases with no transition metal, which passed, and by 20 (24%) in 14 with one, which missed. Its 16 rates of abstraction are off threefold on average, which passed. Its 12 other rates are off twentyfold, and their changes between like cases by 106%, which missed. The worst are its only two of transition metals: Ti(NMe2)4 with NH3 is ten million times too slow, for no known reason, and Fe(CO)4 with H2, which changes spin, 20,000 times too fast. Its 20 activation energies are off by 7 kJ/mol (42%), which missed. In that order CCSD(T), which lacks that Ti case, is off by 6%, 16%, elevenfold, eightfold and 21%. Four more cases have no calculated rate. Nearly all the rates are of silanes and germanes, and none is of Mo, W, Ru, Rh or Ir, nor of an exchange between centres, a silylation, an addition to an oxo or a transfer of O.", "In 47 random cases with a rate, most of them small, a separate search from other random starts gave one over ten times higher in 1 (2%), by 300,000 times, and over ten times lower in 2.", "DFT refines only the potential's lowest saddle for a stage, unless that fails. "], "molecules": {"WH2Cp2": {"spin": "singlet", "reacting_bonds": ["W–H 1.70 Å, order 0.90"], "charges_e": ["W +0.17"], "dipole_D": 1.55, "symmetry_number": 2}, "SiH3N(CH3)2": {"spin": "singlet", "reacting_bonds": ["Si–N 1.72 Å, order 1.11"], "charges_e": ["Si +0.34"], "dipole_D": 1.06, "symmetry_number": 1}, "WH(N(CH3)2)Cp2": {"spin": "singlet", "reacting_bonds": ["W–N 2.06 Å, order 0.94"], "charges_e": ["W +0.32"], "dipole_D": 1.98, "symmetry_number": 1}, "SiH4": {"spin": "singlet", "reacting_bonds": ["Si–H 1.48 Å, order 0.96"], "charges_e": ["Si +0.29"], "dipole_D": 0.0, "symmetry_number": 12}}, "reaction_enthalpy_at_298_K_kJ_mol": {"ωB97M-V": 74.5, "PW6B95-D3(BJ)": 69.8, "PBE0-D3(BJ)": 74.6, "r²SCAN-D4": 68.2, "range": "6.4 kJ/mol, 9% of their mean size", "signs": "agree"}, "of_which_zero_point_kJ_mol": -5.2, "reaction_entropy_at_298_K_J_mol_K": -31.7, "ωB97M-V_reaction_free_energy_at_1_bar_kJ_mol": {"100 °C": 86.4, "200 °C": 89.7, "300 °C": 92.9, "400 °C": 96.1}, "paths": [{"whole_spin": "singlet", "tries": 232, "path": "The lowest found. A lower one may exist.", "stages": [{"saddle_between": "the reactants' complex and the products' complex, by descents in DFT", "imaginary_mode_cm-1": "508i", "enthalpy_over_the_free_reactants_at_298_K_kJ_mol": {"ωB97M-V": 237.8, "PW6B95-D3(BJ)": 219.1, "PBE0-D3(BJ)": 224.5, "r²SCAN-D4": 217.1, "range": "20.7 kJ/mol, 9% of their mean size", "signs": "agree"}, "of_which_zero_point_kJ_mol": 1.3, "entropy_at_298_K_J_mol_K": -204.0, "parting": ["W–H 2.26 Å, order 0.38", "Si–N 1.85 Å, order 0.71"], "forming": ["W–N 2.68 Å, order 0.21", "Si–H 1.63 Å, order 0.59"], "other_bonds_between_the_two": ["W–Si 3.46 Å, order 0.19"], "charge_on_the_first_reactants_atoms_e": 0.32, "structure_Å": "W 0.00 0.00 0.00; C 0.94 1.46 -1.51; H 1.22 2.48 -1.26; C -0.28 1.05 -2.09; H -1.15 1.68 -2.29; C -0.28 -0.35 -2.27; H -1.09 -0.95 -2.69; C 1.00 -0.83 -1.80; H 1.36 -1.85 -1.90; C 1.76 0.28 -1.31; H 2.80 0.28 -0.99; C 1.12 -1.18 1.50; H 2.19 -1.11 1.69; C 0.08 -0.51 2.24; H 0.24 0.23 3.02; C -1.17 -1.00 1.79; H -2.15 -0.62 2.09; C -0.97 -1.96 0.78; H -1.75 -2.49 0.24; C 0.46 -2.09 0.60; H 0.94 -2.83 -0.03; H 0.75 1.25 0.83; H -2.22 0.22 -0.38; C -1.09 3.37 0.16; H -0.07 3.63 0.48; H -1.10 3.32 -0.94; H -1.77 4.19 0.46; N -1.50 2.09 0.75; C -1.56 2.30 2.20; H -2.24 3.13 2.46; H -1.94 1.40 2.71; H -0.56 2.53 2.59; Si -3.12 1.50 0.06; H -3.49 1.72 -1.39; H -3.80 2.79 0.57; H -4.01 0.57 0.85"}]}], "rates": {"°C": [100, 200, 300, 400], "log10_rate_constant_cm3_per_molecule_and_s": {"ωB97M-V": [-50.3, -43.1, -38.4, -35.1], "PW6B95-D3(BJ)": [-47.7, -41.1, -36.7, -33.6], "PBE0-D3(BJ)": [-48.4, -41.7, -37.2, -34.0], "r²SCAN-D4": [-47.4, -40.8, -36.5, -33.4], "range": [2.9, 2.3, 1.9, 1.7]}, "ωB97M-V_log10_chance_per_collision": [-40.8, -33.6, -28.9, -25.6], "ωB97M-V_limited_at_300_°C_by": "a saddle", "ωB97M-V_tunnelling_factor_at_the_highest_saddle": [1.2, 1.1, 1.1, 1.1]}, "doubts": ["Some of these results are doubtful; see the notes after them."], "notes_on_the_results": {"doubts": ["On the potential the singlet saddle's descent towards the products stops in a strained form, about 101 kJ/mol over them. The way between the two wasn't sought, so the barrier may be higher."]}, "run_times": ["search over shapes, conformers and spins, with the learned potential OrbMol-v2, 3 runs (5 to 23 atoms): 13 to 240 s each on 4 vCPUs (AMD EPYC, Intel Xeon).", "ωB97X-D3(BJ) relaxations and vibrations, and single points in four functionals, in PySCF (23 atoms): 2,770 s on 8 vCPUs (Intel Xeon).", "ωB97X-D3(BJ) relaxations and vibrations, and single points in four functionals, in PySCF, 2 runs (5 to 13 atoms): 24 to 245 s each on 4 vCPUs (AMD EPYC).", "search over shapes, conformers and spins, with the learned potential OrbMol-v2 (31 atoms): 324 s on 16 vCPUs (AMD EPYC).", "ωB97X-D3(BJ) relaxations and vibrations, and single points in four functionals, in PySCF (31 atoms): 4,867 s on 16 vCPUs (AMD EPYC).", "search for a reaction's path, with the learned potential OrbMol-v2, 2 runs (36 atoms): 3,152 to 4,042 s each on 16 vCPUs (AMD EPYC).", "ωB97X-D3(BJ) saddle search and vibrations, and single points in four functionals, in PySCF (36 atoms): 11,930 s on 16 vCPUs (AMD EPYC)."]}